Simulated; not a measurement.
{"property": "nucleation of a metal on a surface: a small cluster, flat against heaped", "metal": "Sb", "atoms": 5, "substrate": "Ru(0001), with a quarter layer of O in hcp hollows (2×2)", "series": ["Sb clusters on Ru(0001), with a quarter layer of O in hcp hollows (2×2), by the number of atoms", "Clusters of 5 atoms on Ru(0001), with a quarter layer of O in hcp hollows (2×2), by the metal", "Clusters of 5 Sb atoms, by the substrate"], "slab": "The slab was cut from the bulk crystal, with 4 atomic layers. The lowest 2 are held at the bulk's places. Its cell has 68 atoms.", "method": "Plane-wave PAW DFT, with a dipole correction, a 3×3 k-mesh and 0.15 eV of Gaussian smearing, from which the energies are extrapolated to none. r²SCAN+rVV10 (cutoff 570 eV) chose the structures. RPBE (510 eV) and PBEsol (510 eV) relaxed those again wherever they give a value, with no wider search. All are on r²SCAN+rVV10's lattice. In the DFT code each final energy had a search for lower electronic states with collinear spins, which doesn't try every magnetic order. There is no spin–orbit, zero-point or thermal term, and no vibrations were calculated. The free atom is in each method's lowest state, which needn't be the real atom's.", "search": "The learned potentials PET-MAD-S v1.6.0 and PET-OMat-S v1.0.0 (with D3) and a third one relaxed 470 random, grown and altered starts, and any that split or came within 4.3 Å of its periodic image was dropped. r²SCAN+rVV10 at 450 eV on a 2×2 k-mesh shifted off Γ began to relax 17 of their low structures, and went on with 4, of which 3 had the full settings. A potential also chose some of the relaxations' steps, but every structure here ends on DFT's own forces (at most 0.06 eV/Å, or 0.08 in the other relaxed methods).", "definitions": "A cluster is heaped if an atom sits on top of others, or stands over 1.2 Å above one and clearly further from the slab, so an upright one counts. Any other is called flat, and can be tilted, puckered or even three-dimensional. Either may be a saddle. One under which a bond of the slab has parted counts apart, as reacted. Reactions, alloying and defects weren't searched for. But for their difference, the energies are of the lower of flat and heaped, and a positive binding is a gain.", "known_errors": "This method missed our own marks against measurements. In r²SCAN+rVV10, dimers' binding on metals had a median error of 47% (0.09 eV; always guessing the measured median gives 34%), too strong in 6 of 14, with the right sign in 10 of 11 changes over 0.1 eV. Lone atoms' binding, nearly all on metals, had a median error of 26% (0.53 eV; always guessing the measured median gives 15%), too strong in 21 of 26, with the right sign in 48 of 62 changes over 0.1 eV. Whether the flat cluster of six is the lower gave the observed wetting in 50 of 59 pairs, and wrongly said 'wets' in 9 and 'does not wet' in 0, while guessing that metals alone are wetted gets 50. No nitride, silica or passivated face was among these. A search of twice the effort from another seed, on 25 random pairs of this sort, ended over 0.1 eV lower for 8 of 129 structures and as much higher for 1 (by at most 1.2 eV, or 11% of that one's binding against free atoms). It found 6 forms that the first hadn't, and missed 3. With a denser mesh (and a metal one layer thicker) or a wider sheet, the binding per atom of 12 clusters of four against free atoms moved by at most 0.09 eV (2%). Heaped less flat moved by at most 0.11 eV (10% of its mean size), but for one case whose new search missed the lowest heap, by 2.0 eV.", "doubts": ["Some of these results are doubtful; see the notes after them."], "energies_eV": {"heaped less flat, for the whole cluster (positive if flat is lower)": {"r²SCAN+rVV10": 1.98, "RPBE": 1.38, "PBEsol": 2.11}, "binding per atom, against lone adatoms": {"r²SCAN+rVV10": -0.25, "RPBE": -0.32, "PBEsol": -0.21}, "binding of the last atom, against a lone adatom": {"r²SCAN+rVV10": -0.32, "RPBE": -0.55, "PBEsol": -0.14}, "binding per atom, against free atoms": {"r²SCAN+rVV10": 3.88, "RPBE": 3.01, "PBEsol": 4.18}, "binding against two clusters, of 3 and 2 atoms": {"r²SCAN+rVV10": -0.84, "RPBE": -0.94, "PBEsol": -0.8}}, "agreement_on_the_sign": {"heaped less flat, for the whole cluster (positive if flat is lower)": "all 3 methods agree", "binding per atom, against lone adatoms": "all 3 methods agree"}, "structures_in_r²SCAN+rVV10": {"surface_cell_ang": [[10.79, 0.0], [-5.39, 9.34]], "flat": {"shape": "planar", "raised_atoms": 0, "distances_between_neighbours_ang": [2.94, 3.02, 3.11, 3.13, 3.28], "each_atom's_nearest_in_the_slab_ang": ["Ru 2.68, Ru 2.73, Ru 2.74, O 3.05", "Ru 2.57, Ru 2.73, Ru 2.76", "Ru 2.62, Ru 2.69, Ru 2.72, O 2.95", "Ru 2.60, Ru 2.70, O 2.74, Ru 2.77, O 2.98", "Ru 2.58, Ru 2.74, O 2.88, Ru 2.92"], "heights_over_the_clean_slab's_highest_atom_but_H_ang": [1.17, 1.06, 1.08, 1.05, 1.15], "largest_move_of_a_slab_atom_but_H_ang": 0.25, "bader_charge_e": 1.48, "atoms'_Hirshfeld_moments_muB": [0.0, 0.0, 0.0, 0.0, 0.0], "moment_of_the_cell_muB": 0.0, "work_function_eV": 4.48, "binding_within_the_cluster_lifted_off_and_frozen_eV": 6.47, "binding_of_that_frozen_cluster_to_the_slab_eV": 12.92, "distance_to_its_periodic_image_ang": 4.6, "atoms_from_its_middle_ang": ["Sb -0.51 -1.11 0.07", "Sb -3.64 -1.17 -0.04", "Sb -1.95 1.64 -0.02", "Sb 3.60 1.68 -0.05", "Sb 2.50 -1.05 0.04"], "nearest_slab_atoms_ang": ["Ru -4.63 -1.77 -2.33", "Ru 3.52 -1.75 -2.22", "Ru 3.49 2.93 -2.33", "Ru -1.90 2.92 -2.31", "Ru -1.92 -1.77 -2.11", "Ru -3.23 0.55 -2.13", "Ru 4.79 0.55 -2.19", "Ru -0.61 0.54 -2.12", "Ru 0.81 -1.78 -2.22", "Ru 2.20 0.55 -2.16", "O 6.15 1.52 -1.05", "O 3.54 -3.49 -1.08", "O 0.81 1.53 -1.07", "O -1.91 -3.57 -1.07"]}, "heaped": {"shape": "three-dimensional", "raised_atoms": 1, "distances_between_neighbours_ang": [2.72, 2.76, 3.01, 3.02, 3.65], "each_atom's_nearest_in_the_slab_ang": ["Ru 2.61, Ru 2.65, Ru 2.65", "Ru 2.65, Ru 2.67, Ru 2.71", "Ru 2.63", "O 4.23", "Ru 2.65, Ru 2.67, Ru 2.70"], "heights_over_the_clean_slab's_highest_atom_but_H_ang": [1.04, 1.11, 1.41, 3.25, 1.1], "largest_move_of_a_slab_atom_but_H_ang": 0.13, "bader_charge_e": 0.89, "atoms'_Hirshfeld_moments_muB": [0.0, 0.0, 0.0, 0.0, 0.0], "moment_of_the_cell_muB": 0.0, "work_function_eV": 4.63, "binding_within_the_cluster_lifted_off_and_frozen_eV": 6.34, "binding_of_that_frozen_cluster_to_the_slab_eV": 11.06, "distance_to_its_periodic_image_ang": 5.2, "atoms_from_its_middle_ang": ["Sb -2.55 1.46 -0.54", "Sb 2.96 1.49 -0.47", "Sb 0.59 -0.34 -0.17", "Sb -1.17 0.70 1.67", "Sb 0.17 -3.32 -0.48"], "nearest_slab_atoms_ang": ["Ru -3.83 2.20 -2.70", "Ru 0.19 -0.12 -2.77", "Ru -2.50 -0.09 -2.69", "Ru -1.19 2.19 -2.69", "Ru 4.20 2.18 -2.71", "Ru 0.20 -4.74 -2.71", "Ru -1.11 -2.49 -2.66", "Ru 1.59 2.19 -2.66", "Ru 1.50 -2.50 -2.69", "Ru 2.90 -0.07 -2.68", "O 3.00 -1.74 -1.55", "O 5.56 3.01 -1.54", "O 0.19 3.10 -1.53", "O -2.60 -1.73 -1.53"]}}, "lone_adatom": {"binding_against_the_free_atom_eV": {"r²SCAN+rVV10": 4.13, "RPBE": 3.32, "PBEsol": 4.39}, "in_r²SCAN+rVV10": {"each_atom's_nearest_in_the_slab_ang": ["Ru 2.62, Ru 2.62, Ru 2.62"], "heights_over_the_clean_slab's_highest_atom_but_H_ang": [1.05], "largest_move_of_a_slab_atom_but_H_ang": 0.11, "bader_charge_e": 0.33, "atoms'_Hirshfeld_moments_muB": [0.0], "moment_of_the_cell_muB": 0.0, "work_function_eV": 5.06}}, "free_atom's_unpaired_electrons": {"r²SCAN+rVV10": 3.0, "RPBE": 3.0, "PBEsol": 3.0}, "clean_slab_in_r²SCAN+rVV10": {"work_function_eV": 5.3}, "other_runs": "Those of the lone adatom, the clean slab and the other references are in this pair's record of two atoms, and each smaller cluster's in its own.", "notes_on_the_results": {"doubts": ["With 2 Sb a reacted structure lies lower in r²SCAN+rVV10, so the intact ones that the energies use are only metastable.", "The clean slab is magnetic in r²SCAN+rVV10, which may be an artefact, and the energies there include whatever of that magnetism the metal quenches."]}, "run_times": ["relaxations with a learned potential, and not DFT, 5 runs (73 atoms): 1 to 10 s each on one shared H100.", "search for a cluster's structures on the learned potential PET-MAD-S v1.6.0 (73 atoms): 578 s on 8 vCPUs (AMD EPYC).", "search for a cluster's structures on the learned potential PET-OMat-S v1.0.0 (73 atoms): 365 s on 8 vCPUs (AMD EPYC).", "r²SCAN+rVV10 points of a first look at a cluster, in the DFT code, 8 runs (73 atoms): 78 to 266 s each on 8 vCPUs (AMD EPYC, AMD EPYC 9755, Intel Xeon).", "r²SCAN+rVV10 points of a first look at a cluster (first steps chosen on PET-MAD-S v1.6.0, corrected to them), in the DFT code, 5 runs (73 atoms): 97 to 165 s each on 8 vCPUs (AMD EPYC, Intel Xeon).", "r²SCAN+rVV10 points of a first look at a cluster (first steps chosen on PET-OMat-S v1.0.0, corrected to them), in the DFT code, 4 runs (73 atoms): 83 to 109 s each on 8 vCPUs (AMD EPYC, AMD EPYC 9755).", "r²SCAN+rVV10 points that relax a cluster, with the search for lower states, in the DFT code, 2 runs (73 atoms): 1,580 to 5,993 s each on 16 vCPUs (AMD EPYC, Intel Xeon).", "r²SCAN+rVV10 points that relax a cluster, with the search for lower states (first steps chosen on PET-OMat-S v1.0.0, corrected to them), in the DFT code (73 atoms): 1,991 s on 16 vCPUs (Intel Xeon).", "RPBE points that relax a cluster, with the search for lower states (first steps chosen on PET-OMat-S v1.0.0, corrected to them), in the DFT code (73 atoms): 507 s on 16 vCPUs (Intel Xeon).", "PBEsol points that relax a cluster, with the search for lower states (first steps chosen on PET-OMat-S v1.0.0, corrected to them), in the DFT code (73 atoms): 700 s on 16 vCPUs (Intel Xeon).", "r²SCAN+rVV10 single points of a cluster lifted off its slab, with the search for lower states, in the DFT code, 2 runs (5 atoms): 197 to 464 s each on 8 vCPUs (AMD EPYC, Intel Xeon).", "RPBE points that relax a cluster, with the search for lower states, in the DFT code (73 atoms): 1,101 s on 16 vCPUs (Intel Xeon).", "PBEsol points that relax a cluster, with the search for lower states, in the DFT code (73 atoms): 651 s on 16 vCPUs (Intel Xeon)."]}